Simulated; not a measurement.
{"material": "F-43m GaSb(110) on Fm-3m KI(110)", "family": "junctions of semiconductors and insulators", "design": {"substrate": "KI", "film": "GaSb", "fit": 1}, "method": "One abrupt interface between two stoichiometric slabs in vacuum, at 0 K, with the film strained to the substrate. Indices are on the axes of each space group's standard setting. Each crystal was relaxed beforehand in r²SCAN+rVV10 in VASP. The learned potential PET-MAD ranked its faces and endings, and with D3 chose the arrangement, and but for magnetic metals and some other magnets set the film's thinning and inner displacements and each slab's far face, which DFT holds as they are. r²SCAN+rVV10 in our DFT code (PAW, 480 eV, dipole correction) relaxed up to 6 Å on each side of the interface, and the same atoms of each slab alone, for up to three pairs of endings. The values are those of the pair with the highest work of separation less the cost of its two cuts, which is the potential's less what the bare slabs gain in DFT. Band edges are those of the unstrained bulk crystals in HSE06, plus any spin–orbit shift from r²SCAN in VASP, lined up by the atoms' potentials in each slab's middle, and followed to the interface along any field there.", "check_against_measurements": {"summary": "The valence offsets were compared with published measurements on 103 pairs, whatever face was measured, and the conduction offsets on 40, many of them derived from measured gaps. They were 0.91 and 0.93 eV off (root mean square). Half of the valence offsets were within 0.38 eV, but 19 missed by over 1 eV, and the worst by 3.9 eV. Sorted afterwards, those with a face that is said to be made neutral by a partly filled plane, or with a warning of a field, did no better than predicting no change, and those with a gap of over 6 eV were about 1.2 eV off. The work and the dipole are unchecked. About a fifth of the library was added after this comparison: most of its magnets, ordered alloys and semimetals, every crystal of over 24 atoms, and those with Pr, Nd or a noble gas.", "properties": {"valence offset": {"bar": "missed, with a mean error in a change of 0.92 eV, against a bar of 0.35 and 1.76 for predicting no change", "least_change_taken_as_resolved": "0.95 eV"}, "conduction offset": {"bar": "missed, with a mean error in a change of 0.70 eV, against a bar of 0.35 and 1.42 for predicting no change", "least_change_taken_as_resolved": "0.95 eV"}}}, "known_limit": "Our DFT code often warns that a k-mesh, which is shifted off Γ, lacks the crystal's symmetry. For 107 bulk crystals with that warning, the HSE06 gaps were within 0.1 eV of VASP's. Its effect on the slabs is untested.", "warnings": ["Nothing tests how far the two crystals would react in time, or whether this interface could be grown. Other faces, endings or oxygen contents can give very different values."], "caution": "Some of these results are doubtful; see the notes after them.", "substrate": {"formula": "KI", "space_group": "Fm-3m", "lattice_lengths_A": [7.013, 7.013, 7.013], "face": "(110)", "cells_in_the_ending": 1, "outer_planes_before_relaxing": "KI, KI at 2.5 Å", "on_the_relaxed_bare_face": "each element's outermost atom lies at a depth of 0.0 Å for I and 0.1 Å for K", "hse06_gap_eV": 4.71, "r2scan_rvv10_gap_without_spin_orbit_coupling_eV": 4.57, "spin_orbit_coupling_included": true, "bare_ionisation_energy_eV": 5.95, "bare_electron_affinity_eV": 1.24}, "film": {"formula": "GaSb", "space_group": "F-43m", "lattice_lengths_A": [6.11, 6.11, 6.11], "face": "(110)", "cells_in_the_ending": 1, "outer_planes_before_relaxing": "GaSb, GaSb at 2.2 Å", "on_the_relaxed_bare_face": "each element's outermost atom lies at a depth of 0.0 Å for Sb and 0.8 Å for Ga", "note": "The lattice lengths are the unstrained crystal's, and the bare levels the strained film's.", "hse06_gap_eV": 0.61, "r2scan_rvv10_gap_without_spin_orbit_coupling_eV": 0.49, "spin_orbit_coupling_included": true, "bare_ionisation_energy_eV": 4.55, "bare_electron_affinity_eV": 3.93}, "fit": "4 cells of GaSb(110) on 3 of KI(110), with [1-10] along [1-1-2], in 104.3 Å² and 136 atoms; the film is strained by −0.6% and −0.6% in the plane and +0.5% along its normal", "values": {"valence_offset_eV": 2.32, "conduction_offset_eV": -1.78, "work_of_separation_J_per_m2": 0.2, "shortest_distance_across_A": 2.76, "interface_dipole_eV": 0.92, "alignment": "straddling (type I), with the lower conduction edge in GaSb and the higher valence edge in GaSb"}, "standard_errors": {}, "definitions": {"valence_offset_eV": "The film's valence edge less the substrate's.", "conduction_offset_eV": "The film's conduction edge less the substrate's.", "work_of_separation_J_per_m2": "The energy to part the interface into two relaxed slabs, with the film still strained.", "shortest_distance_across_A": "The shortest distance between an atom of the substrate and one of the film.", "interface_dipole_eV": "How far joining raises the film's levels against the substrate's, from where a common vacuum level puts them."}, "search": ["the learned potential PET-MAD, with D3's dispersion, relaxed 32 placings, and has a work of separation of 0.19 J/m² for this one", "KI ends, before relaxing and in one cell of its face, in KI, KI at 2.5 Å", "GaSb ends, before relaxing and in one cell of its face, in GaSb, GaSb at 2.2 Å"], "other_endings": [], "bonding": "shortest distance across 2.76 Å (Ga–I, the film's atom first); contacts within 1.17 times their covalent radii and 0.7 Å of both atoms' shortest: Ga–I 1.0 per nm² at 2.76 Å, Sb–K 3.8 per nm² at 3.57–3.88 Å", "structure": {"cell_A": [[4.959, 7.013, 0.0], [-9.918, 7.013, 0.0], [0.0, 0.0, 56.0]], "symbols": "K I K I K I K I K I K I K I K I K I K I K I K I K I K I K I K I K I K I K I K I K I K I K I K I Ga Sb Ga Sb Ga Sb Ga Sb Ga Sb Ga Sb Ga Sb Ga Sb Ga Sb Ga Sb Ga Sb Ga Sb Ga Sb Ga Sb Ga Sb Ga Sb Ga Sb Ga Sb Ga Sb Ga Sb Ga Sb Ga Sb Ga Sb Ga Sb Ga Sb Ga Sb Ga Sb Ga Sb Ga Sb Ga Sb Ga Sb Ga Sb Ga Sb Ga Sb Ga Sb Ga Sb Ga Sb Ga Sb Ga Sb Ga Sb Ga Sb Ga Sb Ga Sb Ga Sb", "substrate_atoms": 48, "positions_from_the_learned_potential_A": [[-2.48, 10.52, 6.84], [-2.48, 7.01, 6.72], [-4.96, 7.01, 9.14], [-4.96, 10.52, 9.19], [-2.48, 10.52, 11.66], [-2.48, 7.01, 11.66], [-4.96, 7.01, 14.14], [-4.96, 10.52, 14.14], [-2.48, 10.52, 16.62], [-2.48, 7.01, 16.62], [-4.96, 7.01, 19.1], [-4.96, 10.52, 19.1], [-2.57, 10.5, 21.48], [-2.36, 7.01, 21.51], [-4.68, 6.9, 23.96], [-4.95, 10.24, 23.94], [-7.44, 10.52, 6.84], [-7.43, 7.01, 6.72], [-9.91, 7.01, 9.14], [-0.0, 3.51, 9.19], [-7.44, 10.52, 11.66], [-7.44, 7.01, 11.66], [-9.92, 7.01, 14.14], [0.0, 3.51, 14.14], [-7.44, 10.52, 16.62], [-7.44, 7.01, 16.62], [-9.92, 7.01, 19.1], [0.0, 3.51, 19.1], [-7.42, 10.51, 21.61], [-7.51, 7.04, 21.66], [-4.93, 13.56, 24.22], [-1.12, 4.47, 24.99], [-2.48, 3.5, 6.84], [2.48, 7.01, 6.72], [0.0, 7.01, 9.14], [-4.96, 3.51, 9.19], [-2.48, 3.51, 11.66], [2.48, 7.01, 11.66], [0.0, 7.01, 14.14], [-4.96, 3.51, 14.14], [-2.48, 3.51, 16.62], [2.48, 7.01, 16.62], [0.0, 7.01, 19.1], [-4.96, 3.51, 19.1], [-2.46, 3.53, 21.59], [2.52, 7.01, 21.75], [0.03, 7.46, 24.22], [-5.08, 3.62, 23.63], [2.92, 7.66, 48.5], [2.73, 5.17, 49.28], [-6.15, 11.46, 46.93], [-3.65, 12.32, 46.8], [0.08, 4.42, 44.64], [2.57, 5.29, 44.68], [-6.13, 11.45, 42.49], [-6.13, 8.81, 42.49], [0.07, 4.43, 40.32], [2.55, 5.3, 40.32], [-6.13, 11.45, 38.15], [-6.13, 8.81, 38.15], [0.07, 4.43, 35.98], [2.55, 5.3, 35.98], [-6.13, 11.45, 33.81], [-6.13, 8.81, 33.81], [0.07, 4.43, 31.62], [2.56, 5.3, 31.62], [-6.21, 11.51, 29.34], [-6.17, 8.86, 29.54], [0.24, 4.19, 27.39], [2.67, 5.22, 26.99], [-2.04, 11.17, 48.5], [-2.23, 8.68, 49.28], [-1.19, 7.96, 46.93], [1.3, 8.82, 46.8], [-4.88, 7.93, 44.64], [-2.39, 8.8, 44.68], [-1.17, 7.94, 42.49], [-1.17, 5.3, 42.49], [-4.89, 7.94, 40.32], [-2.41, 8.81, 40.32], [-1.17, 7.94, 38.15], [-1.17, 5.3, 38.15], [-4.89, 7.94, 35.98], [-2.41, 8.81, 35.98], [-1.17, 7.94, 33.81], [-1.17, 5.3, 33.81], [-4.88, 7.95, 31.66], [-2.38, 8.77, 31.61], [-1.2, 7.91, 29.35], [-1.14, 5.27, 29.42], [-4.56, 7.68, 27.89], [-2.3, 8.7, 27.04], [0.44, 4.16, 48.5], [0.25, 1.67, 49.28], [-8.63, 7.96, 46.93], [-6.13, 8.82, 46.8], [2.56, 7.93, 44.64], [0.09, 1.78, 44.68], [-8.61, 7.94, 42.49], [-3.65, 12.32, 42.49], [2.55, 7.94, 40.32], [0.07, 1.8, 40.32], [-8.61, 7.94, 38.15], [-3.65, 12.32, 38.15], [2.55, 7.94, 35.98], [0.07, 1.8, 35.98], [-8.61, 7.94, 33.81], [-3.65, 12.32, 33.81], [2.54, 7.94, 31.65], [0.08, 1.79, 31.64], [-8.62, 7.9, 29.46], [-3.68, 12.28, 29.53], [2.88, 7.68, 27.82], [0.27, 1.56, 27.15], [-4.52, 7.66, 48.5], [-4.71, 5.17, 49.28], [-3.67, 4.45, 46.93], [-1.18, 5.31, 46.8], [-2.4, 11.44, 44.64], [-4.86, 5.29, 44.68], [-3.65, 4.43, 42.49], [1.31, 8.81, 42.49], [-2.41, 11.45, 40.32], [-4.89, 5.3, 40.32], [-3.65, 4.43, 38.15], [1.31, 8.81, 38.15], [-2.41, 11.45, 35.98], [-4.89, 5.3, 35.98], [-3.65, 4.43, 33.81], [1.31, 8.81, 33.81], [-2.4, 11.4, 31.67], [-4.88, 5.31, 31.64], [-3.66, 4.49, 29.43], [1.27, 8.85, 29.51], [-2.06, 11.18, 27.82], [-4.73, 5.2, 27.11]], "relaxed_positions_A": [[-2.48, 10.52, 6.84], [-2.48, 7.01, 6.72], [-4.96, 7.01, 9.14], [-4.96, 10.52, 9.19], [-2.48, 10.52, 11.66], [-2.48, 7.01, 11.66], [-4.96, 7.01, 14.14], [-4.96, 10.52, 14.14], [-2.48, 10.52, 16.62], [-2.48, 7.01, 16.62], [-4.96, 7.01, 19.1], [-4.96, 10.52, 19.1], [-2.58, 10.51, 21.48], [-2.36, 7.01, 21.52], [-4.7, 6.91, 23.96], [-4.95, 10.24, 23.98], [-7.44, 10.52, 6.84], [-7.43, 7.01, 6.72], [-9.91, 7.01, 9.14], [-0.0, 3.51, 9.19], [-7.44, 10.52, 11.66], [-7.44, 7.01, 11.66], [-9.92, 7.01, 14.14], [0.0, 3.51, 14.14], [-7.44, 10.52, 16.62], [-7.44, 7.01, 16.62], [-9.92, 7.01, 19.1], [0.0, 3.51, 19.1], [-7.41, 10.51, 21.62], [-7.5, 7.04, 21.66], [-4.92, 13.57, 24.2], [-1.13, 4.47, 25.02], [-2.48, 3.5, 6.84], [2.48, 7.01, 6.72], [0.0, 7.01, 9.14], [-4.96, 3.51, 9.19], [-2.48, 3.51, 11.66], [2.48, 7.01, 11.66], [0.0, 7.01, 14.14], [-4.96, 3.51, 14.14], [-2.48, 3.51, 16.62], [2.48, 7.01, 16.62], [0.0, 7.01, 19.1], [-4.96, 3.51, 19.1], [-2.45, 3.53, 21.59], [2.52, 7.01, 21.74], [0.05, 7.44, 24.22], [-5.08, 3.62, 23.64], [2.91, 7.66, 48.49], [2.72, 5.16, 49.28], [-6.17, 11.45, 46.92], [-3.67, 12.31, 46.79], [0.07, 4.42, 44.64], [2.56, 5.28, 44.68], [-6.15, 11.44, 42.49], [-6.14, 8.8, 42.49], [0.05, 4.42, 40.32], [2.54, 5.29, 40.32], [-6.15, 11.44, 38.15], [-6.14, 8.8, 38.15], [0.05, 4.42, 35.98], [2.54, 5.29, 35.98], [-6.15, 11.44, 33.81], [-6.14, 8.8, 33.81], [0.06, 4.43, 31.63], [2.55, 5.3, 31.61], [-6.21, 11.52, 29.35], [-6.18, 8.87, 29.53], [0.24, 4.19, 27.4], [2.66, 5.21, 26.99], [-2.05, 11.16, 48.49], [-2.24, 8.67, 49.28], [-1.21, 7.95, 46.92], [1.29, 8.81, 46.79], [-4.89, 7.92, 44.64], [-2.4, 8.79, 44.68], [-1.19, 7.93, 42.49], [-1.18, 5.29, 42.49], [-4.91, 7.93, 40.32], [-2.42, 8.8, 40.32], [-1.19, 7.93, 38.15], [-1.18, 5.29, 38.15], [-4.91, 7.93, 35.98], [-2.42, 8.8, 35.98], [-1.19, 7.93, 33.81], [-1.18, 5.29, 33.81], [-4.89, 7.95, 31.66], [-2.38, 8.76, 31.6], [-1.2, 7.9, 29.36], [-1.14, 5.26, 29.41], [-4.56, 7.7, 27.88], [-2.28, 8.68, 27.03], [0.43, 4.15, 48.49], [0.24, 1.66, 49.28], [-8.65, 7.95, 46.92], [-6.15, 8.81, 46.79], [2.55, 7.92, 44.64], [0.08, 1.78, 44.68], [-8.62, 7.93, 42.49], [-3.66, 12.31, 42.49], [2.53, 7.93, 40.32], [0.06, 1.79, 40.32], [-8.62, 7.93, 38.15], [-3.66, 12.31, 38.15], [2.53, 7.93, 35.98], [0.06, 1.79, 35.98], [-8.62, 7.93, 33.81], [-3.66, 12.31, 33.81], [2.54, 7.93, 31.65], [0.07, 1.79, 31.63], [-8.63, 7.89, 29.46], [-3.68, 12.27, 29.53], [2.89, 7.68, 27.81], [0.28, 1.57, 27.14], [-4.53, 7.66, 48.49], [-4.72, 5.16, 49.28], [-3.69, 4.44, 46.92], [-1.19, 5.3, 46.79], [-2.41, 11.43, 44.64], [-4.88, 5.28, 44.68], [-3.67, 4.42, 42.49], [1.3, 8.8, 42.49], [-2.43, 11.44, 40.32], [-4.9, 5.29, 40.32], [-3.67, 4.42, 38.15], [1.3, 8.8, 38.15], [-2.43, 11.44, 35.98], [-4.9, 5.29, 35.98], [-3.67, 4.42, 33.81], [1.3, 8.8, 33.81], [-2.41, 11.39, 31.68], [-4.89, 5.3, 31.63], [-3.66, 4.48, 29.44], [1.27, 8.85, 29.5], [-2.08, 11.18, 27.79], [-4.73, 5.21, 27.11]], "largest_force_eV_per_A": 0.017}, "notes_on_the_results": {"warnings": ["The joined cell has rearranged, moving an atom of I in KI by 1.8 Å, and another search could end elsewhere."]}, "run_times": ["structure search with the learned potential PET-MAD and D3 (136 atoms): 263 s on 16 vCPUs (AMD EPYC).", "r²SCAN+rVV10 potentials and edges of a bulk crystal in our DFT code, 2 runs (2 atoms): 4 s each on 16 vCPUs (AMD EPYC).", "HSE06 band edges of a bulk crystal in our DFT code, 2 runs (2 atoms): 7 to 8 s each on 16 vCPUs (AMD EPYC).", "r²SCAN+rVV10 relaxation of a slab in our DFT code, 3 runs (48 to 136 atoms): 21 to 266 s each on 16 vCPUs (AMD EPYC).", "r²SCAN+rVV10 single point of a slab in our DFT code, 3 runs (48 to 136 atoms): 27 to 274 s each on 16 vCPUs (AMD EPYC)."]}